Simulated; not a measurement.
{"formula": "BaPt2GaSn", "space_group": "P4/nmm", "property": "orbital make-up of the electronic states", "method": {"name": "r²SCAN, with Löwdin's projections of the states", "program": "our DFT code", "known_error": "In our tests on 61 crystals, our DFT code and VASP agreed within 0.05 eV on a centre and 1 point on a share nine times in ten, but another choice of orbitals often changes a share by 10 to 60% of itself, and typically moves a centre by 0.1 eV, or by 0.3 for an early metal's d and 0.7 for a metal's p."}, "notes": ["Our DFT code projects the states on free atoms' orbitals, made orthogonal by Löwdin's method, and our own script averages over energy, so counts and shares are approximate.", "A shell's centre is the mean energy of the middle 80% of its filled states, over all its element's atoms, and its marks are the means around their 10% and 90% points. Its count includes its share of the bonds, so a formally empty shell has one too.", "Energies are from the Fermi level, and states are counted down to −12 eV, or −17 for Ba 5p, Ga 4s, Ga 4p, Sn 5s and Sn 5p. A shell may have gaps between its marks, so its centre is a mean and needn't be a level. Weight in a distant band can pull a mark far out, and the centre too.", "Densities of states are of both spins, and are converged to about 5%, except beside narrow peaks and in dips. Those at the Fermi level are averaged over about 0.1 eV, so beside a steep edge they take in its tail.", "The rest of the states lies in shells that aren't named, such as most elements' outer s, or in no orbital, as between the atoms. Most metals' empty p shells aren't projected on, so their neighbours' counts and shares take in part of that weight.", "The empty d shell of Ba is projected on for the shares, and not for the counts.", "The d shell of Ba is wide enough to take in part of the neighbours' states, so its weight at the Fermi level can be too high.", "These states are calculated without spin–orbit coupling, which would split Ba 5p, Pt 5d and Sn 5p."], "values": {"filled_shells": {"Ba 5p": {"electrons_per_atom": 6.0, "centre_eV": -13.4, "lower_mark_eV": -13.6, "upper_mark_eV": -12.3}, "Pt 5d": {"electrons_per_atom": 9.1, "centre_eV": -3.25, "lower_mark_eV": -4.7, "upper_mark_eV": -1.9}, "Ga 4s": {"electrons_per_atom": 1.4, "centre_eV": -6.29, "lower_mark_eV": -8.4, "upper_mark_eV": -1.5}, "Ga 4p": {"electrons_per_atom": 2.1, "centre_eV": -3.21, "lower_mark_eV": -8.0, "upper_mark_eV": -0.3}, "Sn 5s": {"electrons_per_atom": 1.6, "centre_eV": -7.66, "lower_mark_eV": -9.2, "upper_mark_eV": -1.7}, "Sn 5p": {"electrons_per_atom": 2.9, "centre_eV": -3.29, "lower_mark_eV": -6.0, "upper_mark_eV": -0.5}}, "states_at_the_fermi_level_per_eV_per_atom": 0.65, "mean_states_per_eV_per_atom_in_ranges_from_the_fermi_level": {"−1.5 to 0 eV": 0.46, "−0.3 to 0 eV": 0.54, "0 to 0.3 eV": 0.64, "0 to 1.5 eV": 0.46}, "shares_at_the_fermi_level_percent": {"Ga 4p": 29, "Pt 5d": 21, "Ba 5d": 20, "Sn 5p": 18, "Sn 5s": 2, "Ga 4s": 1, "the rest": 9}, "states_at_the_fermi_level_per_eV_per_atom_of_its_element": {"Ba 5d": 0.65, "Pt 5d": 0.34, "Ga 4s": 0.042, "Ga 4p": 0.92, "Sn 5s": 0.075, "Sn 5p": 0.58}}, "structure": {"origin_choice": 2, "cell": {"a": 4.675, "c": 10.451}, "sites": [["Ba", "2c", 0.25, 0.25, 0.2562], ["Pt", "2a", 0.75, 0.25, 0], ["Pt", "2c", 0.25, 0.25, 0.6077], ["Ga", "2b", 0.75, 0.25, 0.5], ["Sn", "2c", 0.25, 0.25, 0.8729]], "relaxed_in": "r²SCAN", "starting_structure": "a guess, made by putting other elements into a known structure and scaling its cell"}, "ground_state": {"method": "r²SCAN", "program": "our DFT code", "energy_above_hull_meV_per_atom": 55, "magnetic_order": "none"}, "notes_on_the_results": {"notes": ["Within 1.5 eV of the Fermi level the density of states, per eV and atom and averaged over about 0.1 eV, is highest (0.66) at +0.15 eV. It stays above half of that from −1.23 to +1.43 eV. Within 1.5 eV of the Fermi level it is lowest (0.26) at −1.40 eV."]}, "run_times": {"this_property": ["Our DFT code, r²SCAN single point with density of states, 2 runs (10 atoms, 256 k-points, 1,372-point k-mesh for the density of states): 23 to 24 s each on 16 vCPUs (AMD EPYC).", "Of these, the runs added for the analysis of the shells (methods run: r²SCAN) used 6.1 vCPU-minutes.", "Of these, the runs added for the analysis of the Fermi level (methods run: r²SCAN) used 6.4 vCPU-minutes.", "A calculation may also rest on runs that weren't added for it."]}}